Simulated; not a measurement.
{"formula": "Ba4Bi2O9", "space_group": "P-1", "property": "elastic stiffness", "method": {"name": "r²SCAN, from the stresses under strains of about 1% with the atoms relaxed, at 0 K", "program": "dft", "known_error": "In our tests of r²SCAN on semiconductors and insulators without moments, the bulk modulus was typically 6% from the measured one (167 crystals), and the shear modulus 4%, mostly too high (57)."}, "notes": ["The constants are the independent ones, in Voigt's notation, with x along a and y in the plane of a and b.", "The first three moduli are a polycrystal's, as Hill's means of Reuss's and Voigt's bounds, and they give the sound speeds and the Debye temperature. The hydrostatic bulk modulus is a single crystal's, in the limit of zero pressure. The minimum conductivity is Cahill's estimate of what vibrations alone would carry in the same solid fully disordered, at high temperature, and isn't the crystal's.", "An elastically stable crystal can still have unstable vibrations.", "The values leave out spin–orbit coupling.", "The remaining notes are on the crystal's structure and ground state.", "The gap in r²SCAN is typically 20 to 30% too narrow, by our tests."], "caution": "Some of these results are doubtful; see the notes after them.", "values": {"bulk_modulus_GPa": 71.8, "shear_modulus_GPa": 26.4, "young_modulus_GPa": 70.5, "poisson_ratio": 0.34, "elastically_stable": true, "elastic_constants_GPa": {"C11": 123, "C12": 71.3, "C13": 50.8, "C22": 139, "C23": 55.7, "C33": 101, "C44": 15.7, "C55": 37.5, "C66": 37.2, "C14": -5.4, "C15": 4.3, "C16": 12.4, "C24": -18.5, "C25": -6.6, "C26": -6.7, "C34": -15.2, "C35": -12.7, "C36": -0.2, "C45": 0.8, "C46": -1.3, "C56": 2.1}, "density_g_per_cm3": 7.02, "hydrostatic_bulk_modulus_GPa": 63.7, "bulk_modulus_bounds_GPa": [63.7, 79.9], "shear_modulus_bounds_GPa": [22.3, 30.5], "universal_anisotropy_index": 2.1, "bulk_over_shear_modulus": 2.72, "young_moduli_along_x_y_z_GPa": [67.2, 73.9, 62.8], "linear_compressibilities_along_x_y_z_per_TPa": [2.33, 4.6, 8.76], "longitudinal_sound_speed_km_per_s": 3.9, "transverse_sound_speed_km_per_s": 1.94, "mean_sound_speed_km_per_s": 2.18, "debye_temperature_K": 249, "minimum_lattice_thermal_conductivity_W_per_m_K": 0.64}, "structure": {"cell": {"a": 6.242, "b": 8.797, "c": 11.012, "alpha": 113.94, "beta": 105.86, "gamma": 90.93}, "sites": [["Ba", "2i", 0.151, 0.3879, 0.3097], ["Ba", "2i", 0.1507, 0.9104, 0.3111], ["Ba", "2i", 0.3263, 0.3265, 0.6594], ["Ba", "2i", 0.4948, 0.7435, 0.9952], ["Bi", "1a", 0, 0, 0], ["Bi", "1c", 0, 0.5, 0], ["Bi", "2i", 0.3484, 0.8445, 0.6771], ["O", "2i", 0.0547, 0.7604, 1.0048], ["O", "2i", 0.0675, 0.8115, 0.5141], ["O", "2i", 0.1261, 0.9347, 0.8263], ["O", "2i", 0.2238, 0.425, 0.8883], ["O", "2i", 0.2553, 0.5732, 0.1871], ["O", "2i", 0.2858, 0.6229, 0.687], ["O", "2i", 0.3267, 0.112, 0.1364], ["O", "2i", 0.4318, 0.2324, 0.4375], ["O", "2i", 0.4349, 0.0906, 0.7291]], "relaxed_in": "r²SCAN", "starting_structure": "a guess, made by putting other elements into another crystal's structure, and relaxing or resizing it with learned potentials"}, "ground_state": {"method": "r²SCAN", "program": "dft", "energy_above_hull_meV_per_atom": 0, "magnetic_order": "none"}, "notes_on_the_results": {"notes": ["The crystal is so anisotropic that its polycrystal's shear modulus, and what follows from that, is only a rough guide."]}, "run_times": {"this_property": ["r²SCAN relaxation in a fixed cell for the elastic constants, 13 runs (30 atoms, 45 k-points): from 33 s (4 steps) to 63 s (6 steps) on 16 vCPUs (AMD EPYC), summing to 10 min."]}}